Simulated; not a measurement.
{"formula": "Ba2La2Ge4O13", "space_group": "C2/c", "property": "elastic stiffness", "method": {"name": "r²SCAN, from the stresses under strains of about 1% with the atoms relaxed, at 0 K", "program": "dft", "known_error": "In our tests of r²SCAN on semiconductors and insulators without moments, the bulk modulus was typically 6% from the measured one (167 crystals), and the shear modulus 4%, mostly too high (57)."}, "notes": ["The constants are the independent ones, in Voigt's notation, with x along a and y in the plane of a and b.", "The first three moduli are a polycrystal's, as Hill's means of Reuss's and Voigt's bounds, and they give the sound speeds and the Debye temperature. The hydrostatic bulk modulus is a single crystal's, in the limit of zero pressure. The minimum conductivity is Cahill's estimate of what vibrations alone would carry in the same solid fully disordered, at high temperature, and isn't the crystal's.", "An elastically stable crystal can still have unstable vibrations.", "The remaining notes are on the crystal's structure and ground state.", "The gap in r²SCAN is typically 20 to 30% too narrow, by our tests."], "values": {"bulk_modulus_GPa": 72.0, "shear_modulus_GPa": 35.7, "young_modulus_GPa": 92.0, "poisson_ratio": 0.29, "elastically_stable": true, "elastic_constants_GPa": {"C11": 135, "C12": 47.0, "C13": 49.3, "C22": 107, "C23": 55.8, "C33": 106, "C44": 48.8, "C55": 31.5, "C66": 39.2, "C15": -13.3, "C25": 0.6, "C35": -4.1, "C46": -2.7}, "density_g_per_cm3": 5.44, "hydrostatic_bulk_modulus_GPa": 71.4, "bulk_modulus_bounds_GPa": [71.4, 72.6], "shear_modulus_bounds_GPa": [34.5, 37.0], "universal_anisotropy_index": 0.39, "bulk_over_shear_modulus": 2.01, "young_moduli_along_x_y_z_GPa": [102, 73.4, 72.0], "linear_compressibilities_along_x_y_z_per_TPa": [4.1, 4.9, 5.01], "longitudinal_sound_speed_km_per_s": 4.69, "transverse_sound_speed_km_per_s": 2.56, "mean_sound_speed_km_per_s": 2.86, "debye_temperature_K": 343, "minimum_lattice_thermal_conductivity_W_per_m_K": 0.89}, "structure": {"cell": {"a": 13.435, "b": 5.482, "c": 18.108, "beta": 105.72}, "sites": [["Ba", "8f", 0.1564, 0.007, 0.3327], ["La", "8f", 0.1189, 0.0124, 0.0882], ["Ge", "8f", 0.0664, 0.4542, 0.6867], ["Ge", "8f", 0.1188, 0.4657, 0.4584], ["O", "4e", 0, 0.6786, 0.25], ["O", "8f", 0.0142, 0.343, 0.9036], ["O", "8f", 0.0706, 0.1681, 0.4621], ["O", "8f", 0.0753, 0.2341, 0.1938], ["O", "8f", 0.166, 0.4097, 0.049], ["O", "8f", 0.1753, 0.2736, 0.7], ["O", "8f", 0.2009, 0.4573, 0.3984]], "relaxed_in": "r²SCAN", "starting_structure": "a guess, made by putting other elements into another crystal's structure, and relaxing or resizing it with learned potentials"}, "ground_state": {"method": "r²SCAN", "program": "dft", "energy_above_hull_meV_per_atom": 0, "magnetic_order": "none"}, "run_times": {"this_property": ["r²SCAN relaxation in a fixed cell for the elastic constants, 9 runs (42 atoms, 36 k-points): from 19 s (3 steps) to 80 s (7 steps) on 16 vCPUs, summing to 6.2 min."]}}